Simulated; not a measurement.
{"property": "segregation of a dopant, solute or vacancy to a planar fault", "host": "AlN", "host_structure": "wurtzite", "fault": "I1 stacking fault on (0 0 0 1)", "guest": "Sb on a site of Al, neutral", "series": ["Guests on sites of Al at the I1 stacking fault on (0 0 0 1) in wurtzite AlN"], "definition": "A segregation energy is that of the cell with the guest at a site, less that with it at the reference, 13.4 Å from the fault's middle. A negative one means that the fault binds the guest. The record is for this charge alone, which needn't be the stable one.", "method": "r²SCAN, with plane waves and PAW, in a fixed periodic cell of 264 sites, in which the faults lie 27 Å apart and the guest 10.8 Å from its images. The learned potential PET-MAD, which knows no charge, relaxed 24 starts, with the guest or its neighbours pushed off each site. r²SCAN relaxed every atom, from each ideal site, and from six pushes of the guest or a neighbour, shaken and without symmetry. The plane waves faded out smoothly about a cutoff of 510 eV, with Gaussian smearing of 0.01 eV, and energies are taken to zero width. The k-mesh was 2×2×1, shifted off Γ. The DFT code's search for lower electronic states ran on each final structure, and included magnetic ones. HSE06 and PBEsol repeated the main sites as single points on r²SCAN's structures, at 480 and 480 eV. The structures were scaled by 1.002 for PBEsol, which brings the pure host to that functional's own volume. There is no spin–orbit coupling, and no vibration or temperature. Neighbours are listed out to 2.30 Å, or to 1.22 times the nearest one's distance if that is more.", "known_errors": "No segregation energy has been checked against a measurement. Wider or longer cells moved ten guests' energies by 0.003 eV (3%) on average, and at most by 0.019. A search with about three times the starts, and harder shakes, changed one of 32 cases drawn at random by over 0.01 eV: an interstitial H, by 0.08. None of those guests had a lone pair.", "doubts": ["Some of these results are doubtful; see the notes after them."], "segregation_energy_on_the_site_nearest_the_fault's_middle_eV": {"r2SCAN": -0.291, "HSE06": -0.307, "PBEsol": -0.268}, "change_in_the_fault's_energy_for_each_percent_of_those_sites_mJ_per_m2": {"about": "It's an estimate for dilute guests spread at random, with no segregation. One part sums the energies on the 4 atomic planes of Al nearest the fault, and is uncertain by about 0.4, from the reference alone. The other is from the fault's own stress, as each per cent changes the lattice by +0.199%, taken as alike along all axes.", "r2SCAN": -1.2, "its_parts": {"from_the_lattice": 3.0}}, "relaxation_volume_at_the_reference_from_the_cell's_pressure_r2SCAN_ang3": 12.4, "clean_fault_r2SCAN": {"energy_mJ_per_m2": 105, "expansion_along_the_normal_ang": 0.036, "volume_for_each_site_ang3": 10.42}, "perfect_crystal_r2SCAN": {"space_group": "P6_3mc (186)", "unstrained_cell_to_which_the_indices_refer": {"a_ang": 3.107, "b_ang": 3.107, "c_ang": 4.979, "alpha": 90.0, "beta": 90.0, "gamma": 120.0}, "bulk_modulus_at_fixed_shape_and_sites_GPa": 211, "unstrained_gap_eV": 4.91}, "structures_r2SCAN": {"about": "The atoms are those nearest the guest, in Å from it, with z along the fault's normal.", "cell_ang": [[9.321, -5.382, 0.0], [0.0, 10.763, 0.0], [-1.554, 0.897, 27.42]], "at_a_height_of_-0.96_ang": ["Sb 0.000 0.000 0.000", "N 0.000 1.922 -0.813", "N -1.664 -0.961 -0.813", "N 1.664 -0.961 -0.813", "N 0.000 0.000 2.650", "Al 1.580 2.722 -0.092", "Al 3.147 0.007 -0.091", "Al -1.580 2.722 -0.092", "Al -1.568 -2.729 -0.091", "Al 1.568 -2.729 -0.092", "Al -3.147 0.007 -0.091", "Al -1.591 0.918 2.573", "Al 1.591 0.918 2.573", "Al 0.000 -1.837 2.573", "N 0.000 0.000 -3.207", "Al 0.000 1.822 -2.693", "Al -1.578 -0.911 -2.693", "Al 1.578 -0.911 -2.693"], "at_the_reference": ["Sb 0.000 0.000 0.000", "N 1.670 0.964 -0.817", "N 0.000 -1.928 -0.817", "N -1.670 0.964 -0.817", "N 0.000 0.001 2.624", "Al 1.577 2.721 -0.086", "Al 3.145 0.006 -0.086", "Al -1.568 -2.726 -0.086", "Al 1.568 -2.726 -0.086", "Al -3.145 0.005 -0.086", "Al -1.577 2.721 -0.086", "Al 0.000 -1.838 2.572", "Al 1.592 0.919 2.572", "Al -1.592 0.919 2.572", "N 0.000 0.000 -3.205", "Al 1.579 0.912 -2.691", "Al 0.000 -1.823 -2.691", "Al -1.579 0.912 -2.691"]}, "notes_on_the_results": {"doubts": ["The lowest form found isn't the same at every site, so a lower one may have been missed at some.", "The guest or a neighbour lies off its site at the reference, and some sites have another form or direction, which feels its images differently. In five such cases, the DFT code's r²SCAN energies in a cell with twice the sites differed by 0.01 to 0.04 eV (2 to 28%) at the main site, and by up to 0.09 eV at others."]}, "run_times": ["r²SCAN relaxation of the perfect crystal, in the DFT code (4 atoms): 10 s on 8 vCPUs (AMD EPYC).", "r²SCAN relaxation of a fault, with single points of it and of the perfect crystal, in the DFT code (22 atoms): 43 s on 16 vCPUs (AMD EPYC).", "a search of a guest's sites and forms on the learned potential PET-MAD (264 atoms): 179 s on 16 vCPUs (AMD EPYC).", "r²SCAN runs of the wide cell without a guest, in the DFT code, 2 runs (264 atoms): 40 to 72 s each on 16 vCPUs (AMD EPYC, Intel Xeon).", "r²SCAN relaxation and single point of a guest at one site, in the DFT code, 42 runs (264 atoms): 218 to 1,351 s each on 16 vCPUs (AMD EPYC, Intel Xeon, Intel Xeon 6975P-C).", "HSE06 single points on r²SCAN's structures, in the DFT code (264 atoms): 48 s on one H100.", "PBEsol search for the perfect crystal's volume, in the DFT code (4 atoms): 4 s on 8 vCPUs (AMD EPYC).", "PBEsol single points on r²SCAN's structures, in the DFT code, 3 runs (264 atoms): 174 to 270 s each on 16 vCPUs (Intel Xeon, Intel Xeon 6975P-C)."]}